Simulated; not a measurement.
{"material": "F-43m BAs(110) on F-43m AlAs(110)", "family": "junctions of semiconductors and insulators", "design": {"substrate": "AlAs", "film": "BAs", "fit": 1}, "method": "One abrupt interface between two stoichiometric slabs in vacuum, at 0 K, with the film strained to the substrate. Indices are on the axes of each space group's standard setting. Each crystal was relaxed beforehand in r²SCAN+rVV10 in VASP. The learned potential PET-MAD ranked its faces and endings, and with D3 chose the arrangement, and but for magnetic metals and some other magnets set the film's thinning and inner displacements and each slab's far face, which DFT holds as they are. r²SCAN+rVV10 in our DFT code (PAW, 480 eV, dipole correction) relaxed up to 6 Å on each side of the interface, and the same atoms of each slab alone, for up to three pairs of endings. The values are those of the pair with the highest work of separation less the cost of its two cuts, which is the potential's less what the bare slabs gain in DFT. Band edges are those of the unstrained bulk crystals in HSE06, plus any spin–orbit shift from r²SCAN in VASP, lined up by the atoms' potentials in each slab's middle, and followed to the interface along any field there.", "check_against_measurements": {"summary": "The valence offsets were compared with published measurements on 103 pairs, whatever face was measured, and the conduction offsets on 40, many of them derived from measured gaps. They were 0.91 and 0.93 eV off (root mean square). Half of the valence offsets were within 0.38 eV, but 19 missed by over 1 eV, and the worst by 3.9 eV. Sorted afterwards, those with a face that is said to be made neutral by a partly filled plane, or with a warning of a field, did no better than predicting no change, and those with a gap of over 6 eV were about 1.2 eV off. The work and the dipole are unchecked. About a fifth of the library was added after this comparison: most of its magnets, ordered alloys and semimetals, every crystal of over 24 atoms, and those with Pr, Nd or a noble gas.", "properties": {"valence offset": {"bar": "missed, with a mean error in a change of 0.92 eV, against a bar of 0.35 and 1.76 for predicting no change", "least_change_taken_as_resolved": "0.95 eV"}, "conduction offset": {"bar": "missed, with a mean error in a change of 0.70 eV, against a bar of 0.35 and 1.42 for predicting no change", "least_change_taken_as_resolved": "0.95 eV"}}}, "known_limit": "Our DFT code often warns that a k-mesh, which is shifted off Γ, lacks the crystal's symmetry. For 107 bulk crystals with that warning, the HSE06 gaps were within 0.1 eV of VASP's. Its effect on the slabs is untested.", "warnings": ["Nothing tests how far the two crystals would react in time, or whether this interface could be grown. Other faces, endings or oxygen contents can give very different values."], "substrate": {"formula": "AlAs", "space_group": "F-43m", "lattice_lengths_A": [5.667, 5.667, 5.667], "face": "(110)", "cells_in_the_ending": 1, "outer_planes_before_relaxing": "AlAs, AlAs at 2.0 Å", "on_the_relaxed_bare_face": "each element's outermost atom lies at a depth of 0.0 Å for As and 0.7 Å for Al", "hse06_gap_eV": 1.98, "r2scan_rvv10_gap_without_spin_orbit_coupling_eV": 1.76, "spin_orbit_coupling_included": true, "bare_ionisation_energy_eV": 5.74, "bare_electron_affinity_eV": 3.76}, "film": {"formula": "BAs", "space_group": "F-43m", "lattice_lengths_A": [4.78, 4.78, 4.78], "face": "(110)", "cells_in_the_ending": 1, "outer_planes_before_relaxing": "BAs, BAs at 1.7 Å", "on_the_relaxed_bare_face": "each element's outermost atom lies at a depth of 0.0 Å for As and 0.5 Å for B", "note": "The lattice lengths are the unstrained crystal's, and the bare levels the strained film's.", "hse06_gap_eV": 1.75, "r2scan_rvv10_gap_without_spin_orbit_coupling_eV": 1.34, "spin_orbit_coupling_included": true, "bare_ionisation_energy_eV": 5.62, "bare_electron_affinity_eV": 3.87}, "fit": "4 cells of BAs(110) on 3 of AlAs(110), with [1-10] along [1-1-2], in 68.1 Å² and 166 atoms; the film is strained by +2.7% and +2.7% in the plane and −0.6% along its normal", "values": {"valence_offset_eV": 0.43, "conduction_offset_eV": 0.21, "work_of_separation_J_per_m2": 1.18, "shortest_distance_across_A": 2.14, "interface_dipole_eV": 0.32, "alignment": "staggered (type II), with the lower conduction edge in AlAs and the higher valence edge in BAs"}, "standard_errors": {}, "definitions": {"valence_offset_eV": "The film's valence edge less the substrate's.", "conduction_offset_eV": "The film's conduction edge less the substrate's.", "work_of_separation_J_per_m2": "The energy to part the interface into two relaxed slabs, with the film still strained.", "shortest_distance_across_A": "The shortest distance between an atom of the substrate and one of the film.", "interface_dipole_eV": "How far joining raises the film's levels against the substrate's, from where a common vacuum level puts them."}, "search": ["the learned potential PET-MAD, with D3's dispersion, relaxed 32 placings, and has a work of separation of 1.22 J/m² for this one", "AlAs ends, before relaxing and in one cell of its face, in AlAs, AlAs at 2.0 Å", "BAs ends, before relaxing and in one cell of its face, in BAs, BAs at 1.7 Å"], "other_endings": [], "bonding": "shortest distance across 2.14 Å (B–As, the film's atom first); contacts within 1.17 times their covalent radii and 0.7 Å of both atoms' shortest: B–As 2.9 per nm² at 2.14–2.16 Å, B–Al 1.5 per nm² at 2.17 Å, As–As 1.5 per nm² at 2.42 Å, As–Al 4.4 per nm² at 2.47–2.77 Å", "structure": {"cell_A": [[4.007, 5.667, 0.0], [-8.015, 5.667, 0.0], [0.0, 0.0, 53.76]], "symbols": "Al As Al As Al As Al As Al As Al As Al As Al As Al As Al As Al As Al As Al As Al As Al As Al As Al As Al As Al As Al As Al As Al As Al As Al As Al As Al As Al As B As B As B As B As B As B As B As B As B As B As B As B As B As B As B As B As B As B As B As B As B As B As B As B As B As B As B As B As B As B As B As B As B As B As B As B As B As B As B As B As B As B As B As B As B As B As B As B As B As B As B As B As B As B As B As B As", "substrate_atoms": 54, "positions_from_the_learned_potential_A": [[-4.01, 5.24, 7.54], [-2.01, 9.75, 6.86], [-2.0, 8.52, 8.98], [-4.01, 7.09, 9.09], [-4.01, 5.65, 11.1], [-2.0, 9.89, 11.06], [-2.0, 8.5, 13.08], [-4.01, 7.08, 13.08], [-4.01, 5.67, 15.08], [-6.01, 4.25, 15.08], [-2.0, 8.5, 17.09], [-4.01, 7.08, 17.09], [-4.03, 5.61, 19.01], [-2.02, 9.88, 19.12], [-1.97, 8.29, 21.02], [-4.07, 7.1, 20.91], [-4.22, 5.78, 22.9], [-2.11, 9.94, 22.77], [-4.01, 10.91, 7.54], [2.0, 4.08, 6.86], [2.0, 2.85, 8.98], [-0.0, 1.43, 9.09], [-4.01, 11.32, 11.1], [2.0, 4.22, 11.06], [2.0, 2.83, 13.08], [0.0, 1.42, 13.08], [0.0, 0.0, 15.08], [2.0, 4.25, 15.08], [2.0, 2.83, 17.09], [0.0, 1.42, 17.09], [0.02, 0.06, 19.13], [2.03, 4.31, 19.07], [2.08, 2.95, 21.09], [0.0, 1.63, 21.06], [0.12, 0.32, 23.09], [2.33, 4.28, 23.14], [-0.0, 5.24, 7.54], [-2.01, 4.08, 6.86], [-2.0, 2.85, 8.98], [-0.0, 7.09, 9.09], [0.0, 5.65, 11.1], [-2.0, 4.22, 11.06], [-2.0, 2.83, 13.08], [-0.0, 7.08, 13.08], [-0.0, 5.67, 15.08], [-2.0, 4.25, 15.08], [-2.0, 2.83, 17.09], [0.0, 7.08, 17.09], [-0.01, 5.64, 19.08], [-2.03, 4.23, 19.09], [-2.13, 2.83, 21.12], [0.03, 6.9, 21.17], [0.07, 5.4, 23.21], [-2.33, 4.35, 23.03], [-1.53, 8.94, 46.4], [-1.72, 6.96, 46.9], [-4.74, 9.1, 45.14], [-2.78, 9.84, 45.14], [-1.73, 9.09, 43.45], [-1.74, 6.97, 43.45], [-0.74, 6.26, 41.78], [-2.75, 9.81, 41.78], [-1.74, 9.09, 40.1], [-1.75, 6.98, 40.1], [-0.74, 6.26, 38.42], [-2.75, 9.81, 38.42], [-1.74, 9.09, 36.74], [-1.75, 6.98, 36.74], [-4.75, 9.09, 35.06], [-2.75, 9.81, 35.06], [-1.74, 9.09, 33.38], [-1.75, 6.98, 33.38], [-0.74, 6.26, 31.7], [-2.75, 9.81, 31.7], [-1.74, 9.09, 30.02], [-1.75, 6.98, 30.02], [-0.75, 6.26, 28.34], [-2.73, 9.81, 28.34], [-1.71, 9.09, 26.63], [-1.81, 7.01, 26.64], [-0.5, 6.18, 25.38], [-2.86, 9.83, 25.07], [2.48, 6.11, 46.4], [2.29, 4.12, 46.9], [-0.74, 6.26, 45.14], [1.22, 7.0, 45.14], [2.28, 6.26, 43.45], [2.27, 4.14, 43.45], [-4.75, 9.09, 41.78], [1.26, 6.98, 41.78], [2.27, 6.26, 40.1], [2.26, 4.14, 40.1], [-4.75, 9.09, 38.42], [1.26, 6.98, 38.42], [2.27, 6.26, 36.74], [2.26, 4.14, 36.74], [-0.74, 6.26, 35.06], [1.26, 6.98, 35.06], [2.27, 6.26, 33.38], [2.26, 4.14, 33.38], [-4.75, 9.09, 31.7], [1.26, 6.98, 31.7], [2.27, 6.26, 30.02], [2.26, 4.14, 30.02], [-4.71, 9.09, 28.35], [1.24, 6.98, 28.34], [2.28, 6.25, 26.69], [2.28, 4.14, 26.69], [-4.87, 9.08, 24.92], [1.3, 7.04, 24.98], [-3.53, 6.11, 46.4], [-3.72, 4.12, 46.9], [-6.75, 6.26, 45.14], [-4.79, 7.0, 45.14], [-3.73, 6.26, 43.45], [-3.74, 4.14, 43.45], [-2.74, 3.43, 41.78], [-4.75, 6.98, 41.78], [-3.74, 6.26, 40.1], [-3.75, 4.14, 40.1], [-2.74, 3.43, 38.42], [-4.75, 6.98, 38.42], [-3.74, 6.26, 36.74], [-3.75, 4.14, 36.74], [-6.75, 6.26, 35.06], [-4.75, 6.98, 35.06], [-3.74, 6.26, 33.38], [-3.75, 4.14, 33.38], [-2.74, 3.43, 31.7], [-4.75, 6.98, 31.7], [-3.74, 6.26, 30.02], [-3.75, 4.14, 30.02], [-2.76, 3.43, 28.3], [-4.75, 6.97, 28.34], [-3.81, 6.28, 26.62], [-3.74, 4.18, 26.56], [-2.54, 3.49, 24.97], [-4.9, 6.98, 24.94], [0.48, 3.28, 46.4], [0.29, 1.29, 46.9], [-2.74, 3.43, 45.14], [-0.78, 4.17, 45.14], [0.27, 3.42, 43.45], [0.27, 1.31, 43.45], [-6.75, 6.26, 41.78], [-0.75, 4.14, 41.78], [0.26, 3.43, 40.1], [0.26, 1.31, 40.1], [-6.75, 6.26, 38.42], [-0.75, 4.14, 38.42], [0.26, 3.43, 36.74], [0.26, 1.31, 36.74], [-2.74, 3.43, 35.06], [-0.75, 4.14, 35.06], [0.26, 3.43, 33.38], [0.26, 1.31, 33.38], [-6.75, 6.26, 31.7], [-0.75, 4.14, 31.7], [0.26, 3.43, 30.02], [0.26, 1.31, 30.02], [-6.74, 6.25, 28.36], [-0.75, 4.14, 28.38], [0.37, 3.36, 26.84], [0.24, 1.29, 26.71], [-6.9, 6.26, 25.01], [-0.6, 4.13, 25.28]], "relaxed_positions_A": [[-4.01, 5.24, 7.54], [-2.01, 9.75, 6.86], [-2.0, 8.52, 8.98], [-4.01, 7.09, 9.09], [-4.01, 5.65, 11.1], [-2.0, 9.89, 11.06], [-2.0, 8.5, 13.08], [-4.01, 7.08, 13.08], [-4.01, 5.67, 15.08], [-6.01, 4.25, 15.08], [-2.0, 8.5, 17.09], [-4.01, 7.08, 17.09], [-4.03, 5.6, 19.02], [-2.02, 9.88, 19.12], [-1.98, 8.29, 21.03], [-4.07, 7.09, 20.92], [-4.22, 5.78, 22.92], [-2.09, 9.93, 22.8], [-4.01, 10.91, 7.54], [2.0, 4.08, 6.86], [2.0, 2.85, 8.98], [-0.0, 1.43, 9.09], [-4.01, 11.32, 11.1], [2.0, 4.22, 11.06], [2.0, 2.83, 13.08], [0.0, 1.42, 13.08], [0.0, 0.0, 15.08], [2.0, 4.25, 15.08], [2.0, 2.83, 17.09], [0.0, 1.42, 17.09], [0.02, 0.06, 19.13], [2.03, 4.31, 19.07], [2.08, 2.94, 21.09], [-0.0, 1.63, 21.05], [0.14, 0.34, 23.09], [2.36, 4.28, 23.14], [-0.0, 5.24, 7.54], [-2.01, 4.08, 6.86], [-2.0, 2.85, 8.98], [-0.0, 7.09, 9.09], [0.0, 5.65, 11.1], [-2.0, 4.22, 11.06], [-2.0, 2.83, 13.08], [0.0, 7.08, 13.08], [0.0, 5.67, 15.08], [-2.0, 4.25, 15.08], [-2.0, 2.83, 17.09], [0.0, 7.08, 17.09], [-0.01, 5.64, 19.08], [-2.03, 4.23, 19.09], [-2.14, 2.83, 21.1], [0.02, 6.89, 21.19], [0.09, 5.32, 23.18], [-2.33, 4.34, 23.02], [-1.53, 8.95, 46.44], [-1.72, 6.97, 46.94], [-4.74, 9.11, 45.17], [-2.78, 9.85, 45.17], [-1.73, 9.1, 43.48], [-1.74, 6.98, 43.48], [-0.74, 6.27, 41.81], [-2.75, 9.82, 41.81], [-1.74, 9.1, 40.13], [-1.75, 6.99, 40.13], [-0.74, 6.27, 38.45], [-2.75, 9.82, 38.45], [-1.74, 9.1, 36.77], [-1.75, 6.99, 36.77], [-4.74, 9.1, 35.09], [-2.75, 9.82, 35.09], [-1.74, 9.1, 33.41], [-1.75, 6.99, 33.41], [-0.74, 6.27, 31.73], [-2.75, 9.82, 31.73], [-1.74, 9.1, 30.05], [-1.75, 6.99, 30.05], [-0.74, 6.26, 28.37], [-2.73, 9.82, 28.38], [-1.73, 9.11, 26.67], [-1.84, 7.03, 26.67], [-0.48, 6.17, 25.51], [-2.86, 9.84, 25.09], [2.48, 6.12, 46.44], [2.29, 4.13, 46.94], [-0.73, 6.27, 45.17], [1.22, 7.01, 45.17], [2.28, 6.27, 43.48], [2.27, 4.15, 43.48], [-4.74, 9.1, 41.81], [1.26, 6.99, 41.81], [2.27, 6.27, 40.13], [2.26, 4.15, 40.13], [-4.74, 9.1, 38.45], [1.26, 6.99, 38.45], [2.27, 6.27, 36.77], [2.26, 4.15, 36.77], [-0.74, 6.27, 35.09], [1.26, 6.99, 35.09], [2.27, 6.27, 33.41], [2.26, 4.15, 33.41], [-4.74, 9.1, 31.73], [1.26, 6.99, 31.73], [2.27, 6.27, 30.05], [2.26, 4.15, 30.05], [-4.71, 9.1, 28.38], [1.24, 6.99, 28.36], [2.28, 6.25, 26.72], [2.29, 4.14, 26.71], [-4.86, 9.08, 24.94], [1.28, 7.04, 25.0], [-3.53, 6.12, 46.44], [-3.72, 4.13, 46.94], [-6.75, 6.27, 45.17], [-4.79, 7.01, 45.17], [-3.73, 6.27, 43.48], [-3.74, 4.15, 43.48], [-2.74, 3.44, 41.81], [-4.75, 6.99, 41.81], [-3.74, 6.27, 40.13], [-3.75, 4.15, 40.13], [-2.74, 3.44, 38.45], [-4.75, 6.99, 38.45], [-3.74, 6.27, 36.77], [-3.75, 4.15, 36.77], [-6.75, 6.27, 35.09], [-4.75, 6.99, 35.09], [-3.74, 6.27, 33.41], [-3.75, 4.15, 33.41], [-2.74, 3.44, 31.73], [-4.75, 6.99, 31.73], [-3.74, 6.27, 30.05], [-3.75, 4.15, 30.05], [-2.76, 3.45, 28.33], [-4.76, 6.98, 28.37], [-3.82, 6.29, 26.65], [-3.75, 4.19, 26.59], [-2.54, 3.5, 24.99], [-4.9, 6.98, 24.96], [0.48, 3.29, 46.44], [0.29, 1.3, 46.94], [-2.74, 3.44, 45.17], [-0.78, 4.18, 45.17], [0.27, 3.43, 43.48], [0.27, 1.32, 43.48], [-6.75, 6.27, 41.81], [-0.75, 4.15, 41.81], [0.26, 3.44, 40.13], [0.26, 1.32, 40.13], [-6.75, 6.27, 38.45], [-0.75, 4.15, 38.45], [0.26, 3.44, 36.77], [0.26, 1.32, 36.77], [-2.74, 3.44, 35.09], [-0.75, 4.15, 35.09], [0.26, 3.44, 33.41], [0.26, 1.32, 33.41], [-6.75, 6.27, 31.73], [-0.75, 4.15, 31.73], [0.26, 3.44, 30.05], [0.26, 1.32, 30.05], [-6.75, 6.26, 28.39], [-0.75, 4.15, 28.41], [0.37, 3.38, 26.88], [0.25, 1.3, 26.73], [-6.91, 6.28, 25.02], [-0.58, 4.13, 25.28]], "largest_force_eV_per_A": 0.06}, "run_times": ["structure search with the learned potential PET-MAD and D3 (166 atoms): 350 s on 16 vCPUs (AMD EPYC).", "r²SCAN+rVV10 potentials and edges of a bulk crystal in our DFT code, 2 runs (2 atoms): 4 s each on 16 vCPUs (AMD EPYC).", "HSE06 band edges of a bulk crystal in our DFT code, 2 runs (2 atoms): 6 to 8 s each on 16 vCPUs (AMD EPYC, Intel Xeon).", "r²SCAN+rVV10 relaxation of a slab in our DFT code, 3 runs (54 to 166 atoms): 19 to 323 s each on 16 vCPUs (AMD EPYC).", "r²SCAN+rVV10 single point of a slab in our DFT code, 3 runs (54 to 166 atoms): 31 to 159 s each on 16 vCPUs (AMD EPYC, Intel Xeon)."]}